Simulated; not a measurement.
{"formula": "MgTaF6", "space_group": "C2/m", "property": "orbital make-up of the electronic states", "method": {"name": "r²SCAN, with Löwdin's projections of the states", "program": "our DFT code", "known_error": "In our tests on 61 crystals, our DFT code and VASP agreed within 0.05 eV on a centre and 1 point on a share nine times in ten, but another choice of orbitals often changes a share by 10 to 60% of itself, and typically moves a centre by 0.1 eV, or by 0.3 for an early metal's d and 0.7 for a metal's p."}, "notes": ["Our DFT code projects the states on free atoms' orbitals, made orthogonal by Löwdin's method, and our own script averages over energy, so counts and shares are approximate.", "A shell's centre is the mean energy of the middle 80% of its filled states, over all its element's atoms, and its marks are the means around their 10% and 90% points. Its count includes its share of the bonds, so a formally empty shell has one too.", "What a shell has below the lowest energy that is counted, as in the 2s bands of N, O and F, is left out, so its count can be short.", "Energies are from the valence-band top, and states are counted down to −12 eV. A shell may have gaps between its marks, so its centre is a mean and needn't be a level. Weight in a distant band can pull a mark far out, and the centre too.", "The shares of the highest filled and the lowest empty state are means over any states that are degenerate with them. Those within 0.3 eV can differ, since a flatter band nearby can outweigh that state.", "The rest of the states lies in shells that aren't named, such as most elements' outer s, or in no orbital, as between the atoms. Most metals' empty p shells aren't projected on, so their neighbours' counts and shares take in part of that weight.", "These states are calculated without spin–orbit coupling, which would split Ta 5d.", "The remaining notes are on the crystal's structure and ground state.", "The magnetic orders were compared without spin–orbit coupling, which is strong on Ta, and can change which is lowest.", "r²SCAN can choose the wrong magnetic order, or give one to a crystal that really has none."], "caution": "The crystal's structure or ground state is in some doubt; see the notes after the results.", "structure": {"cell": {"a": 8.987, "b": 5.749, "c": 5.218, "beta": 120.56}, "sites": [["Mg", "2a", 0, 0, 0], ["Ta", "2d", 0, 0.5, 0.5], ["F", "4i", 0.2453, 0, 0.3213], ["F", "8j", 0.0485, 0.2436, 0.7852]], "relaxed_in": "r²SCAN", "starting_structure": "a guess, made by putting other elements into a structure that a learned potential had relaxed, and scaling its cell"}, "values": {"filled_shells": {"Ta 5d": {"electrons_per_atom": 2.4, "centre_eV": -6.15, "lower_mark_eV": -9.6, "upper_mark_eV": 0.0}, "F 2p": {"electrons_per_atom": 5.6, "centre_eV": -7.52, "lower_mark_eV": -9.3, "upper_mark_eV": -6.4}}, "shares_within_0.3_eV_of_the_valence_band_top_percent": {"Ta 5d": 75, "F 2p": 18, "the rest": 7}, "shares_within_0.3_eV_of_the_conduction_band_bottom_percent": {"Ta 5d": 79, "F 2p": 17, "the rest": 4}, "shares_of_the_highest_filled_state_percent": {"Ta 5d": 77, "F 2p": 18, "the rest": 5}, "shares_of_the_lowest_empty_state_percent": {"Ta 5d": 78, "F 2p": 16, "the rest": 5}, "other_spins_edge_below_the_valence_band_top_eV": 6.06, "other_spins_edge_above_the_conduction_band_bottom_eV": 0.37, "top_and_bottom_have_opposite_spins": false}, "ground_state": {"method": "r²SCAN", "program": "our DFT code", "energy_above_hull_meV_per_atom": 74, "magnetic_order": "ferromagnetic", "kind_of_order_is_decided_in_this_method": false}, "notes_on_the_results": {"notes": ["The remaining notes are on the crystal's structure and ground state.", "The crystal's relaxation began in space group Fm-3m with 8 atoms in the primitive cell, and didn't keep that symmetry.", "The magnetic order is undecided, since the lowest states are too close to rank with confidence.", "The gap depends on the order: in r²SCAN and on the same k-points, another state, with opposed spins and no net moment, has a gap that is 0.06 eV wider.", "Without a U, the gap in r²SCAN of a compound with moments on an open d shell can be several times too narrow."]}, "run_times": {"this_property": ["Our DFT code, r²SCAN single point with density of states (32 atoms, 108 k-points, 600-point k-mesh for the density of states, spin-polarised): 3.9 min on 16 vCPUs (AMD EPYC)."]}}